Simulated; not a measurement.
{"material": "P-4m2 CdZnTe₂(100) [zincblende (110)] on Fddd Sc₂S₃(001)", "family": "junctions of semiconductors and insulators", "design": {"substrate": "Sc2S3", "film": "CdZnTe2", "fit": 1}, "method": "One abrupt interface between two stoichiometric slabs in vacuum, at 0 K, with the film strained to the substrate. Indices are on the axes of each space group's standard setting. Each crystal was relaxed beforehand in r²SCAN+rVV10 in VASP. The learned potential PET-MAD ranked its faces and endings, and with D3 chose the arrangement, and but for magnetic metals and some other magnets set the film's thinning and inner displacements and each slab's far face, which DFT holds as they are. r²SCAN+rVV10 in our DFT code (PAW, 480 eV, dipole correction) relaxed up to 6 Å on each side of the interface, and the same atoms of each slab alone, for up to three pairs of endings. The values are those of the pair with the highest work of separation less the cost of its two cuts, which is the potential's less what the bare slabs gain in DFT. Band edges are those of the unstrained bulk crystals in HSE06, plus any spin–orbit shift from r²SCAN in VASP, lined up by the atoms' potentials in each slab's middle, and followed to the interface along any field there.", "check_against_measurements": {"summary": "The valence offsets were compared with published measurements on 103 pairs, whatever face was measured, and the conduction offsets on 40, many of them derived from measured gaps. They were 0.91 and 0.93 eV off (root mean square). Half of the valence offsets were within 0.38 eV, but 19 missed by over 1 eV, and the worst by 3.9 eV. Sorted afterwards, those with a face that is said to be made neutral by a partly filled plane, or with a warning of a field, did no better than predicting no change, and those with a gap of over 6 eV were about 1.2 eV off. The work and the dipole are unchecked. About a fifth of the library was added after this comparison: most of its magnets, ordered alloys and semimetals, every crystal of over 24 atoms, and those with Pr, Nd or a noble gas.", "properties": {"valence offset": {"bar": "missed, with a mean error in a change of 0.92 eV, against a bar of 0.35 and 1.76 for predicting no change", "least_change_taken_as_resolved": "0.95 eV"}, "conduction offset": {"bar": "missed, with a mean error in a change of 0.70 eV, against a bar of 0.35 and 1.42 for predicting no change", "least_change_taken_as_resolved": "0.95 eV"}}}, "known_limit": "Our DFT code often warns that a k-mesh, which is shifted off Γ, lacks the crystal's symmetry. For 107 bulk crystals with that warning, the HSE06 gaps were within 0.1 eV of VASP's. Its effect on the slabs is untested.", "warnings": ["Under this face, CdZnTe₂'s ordered cell has planes with unlike shares of Cd and Zn, where a random alloy's are alike. So its bare levels and the values belong to this ordering and ending, and needn't be the alloy's.", "CdZnTe₂ is a small ordered cell, which stands for a crystal whose mixed atoms are usually disordered. Its gap and band edges may differ from a random one's by a few tenths of an eV.", "Nothing tests how far the two crystals would react in time, or whether this interface could be grown. Other faces, endings or oxygen contents can give very different values."], "substrate": {"formula": "Sc2S3", "space_group": "Fddd", "lattice_lengths_A": [7.385, 10.382, 22.053], "face": "(001)", "cells_in_the_ending": 1, "outer_planes_before_relaxing": "ScS₂, Sc₂S₂ at 1.8 Å", "on_the_relaxed_bare_face": "each element's outermost atom lies at a depth of 0.0 Å for S and 0.3 Å for Sc", "hse06_gap_eV": 1.93, "r2scan_rvv10_gap_without_spin_orbit_coupling_eV": 1.31, "spin_orbit_coupling_included": false, "bare_ionisation_energy_eV": 6.01, "bare_electron_affinity_eV": 4.08}, "film": {"formula": "CdZnTe2", "space_group": "P-4m2", "lattice_lengths_A": [4.431, 4.431, 6.381], "face": "(100)", "cells_in_the_ending": 1, "outer_planes_before_relaxing": "CdTe, ZnTe at 2.2 Å", "on_the_relaxed_bare_face": "each element's outermost atom lies at a depth of 0.0 Å for Te, 0.7 Å for Cd and 2.3 Å for Zn", "note": "The lattice lengths are the unstrained crystal's, and the bare levels the strained film's.", "hse06_gap_eV": 1.53, "r2scan_rvv10_gap_without_spin_orbit_coupling_eV": 1.36, "spin_orbit_coupling_included": true, "bare_ionisation_energy_eV": 5.31, "bare_electron_affinity_eV": 3.78}, "fit": "4 cells of CdZnTe₂(100) on 3 of Sc₂S₃(001), with [001] along [110], in 115.0 Å² and 200 atoms; the film is strained by +1.9% and −0.2% in the plane and −0.4% along its normal", "values": {"valence_offset_eV": 0.84, "conduction_offset_eV": 0.44, "work_of_separation_J_per_m2": 0.36, "shortest_distance_across_A": 2.6, "interface_dipole_eV": 0.13, "alignment": "staggered (type II), with the lower conduction edge in Sc₂S₃ and the higher valence edge in CdZnTe₂"}, "standard_errors": {}, "definitions": {"valence_offset_eV": "The film's valence edge less the substrate's.", "conduction_offset_eV": "The film's conduction edge less the substrate's.", "work_of_separation_J_per_m2": "The energy to part the interface into two relaxed slabs, with the film still strained.", "shortest_distance_across_A": "The shortest distance between an atom of the substrate and one of the film.", "interface_dipole_eV": "How far joining raises the film's levels against the substrate's, from where a common vacuum level puts them."}, "search": ["the learned potential PET-MAD, with D3's dispersion, relaxed 32 placings of 2 pairs of endings, and has a work of separation of 0.41 J/m² for this one", "Sc₂S₃ ends, before relaxing and in one cell of its face, in ScS₂, Sc₂S₂ at 1.8 Å", "CdZnTe₂ ends, before relaxing and in one cell of its face, in CdTe, ZnTe at 2.2 Å", "CdZnTe₂'s indices are on its ordered cell's axes, and its (100) is the (110) face of its parent zincblende"], "other_endings": ["in the same DFT with CdZnTe₂ ending in ZnTe, CdTe at 2.2 Å, which ranks 0.06 J/m² behind: valence offset +0.93 eV, conduction offset +0.53 eV, dipole +0.35 eV and work of separation 0.31 J/m², with a bare ionisation energy of 5.43 eV for CdZnTe₂ and Zn–S nearest across (its joined cell's furthest atom, of Zn, moved 0.87 Å)"], "bonding": "shortest distance across 2.60 Å (Cd–S, the film's atom first); contacts within 1.17 times their covalent radii and 0.7 Å of both atoms' shortest: Cd–S 2.6 per nm² at 2.60–2.78 Å, Te–Sc 3.5 per nm² at 3.04–3.51 Å, Cd–Sc 0.9 per nm² at 3.53 Å", "structure": {"cell_A": [[6.371, 0.0, 0.0], [-0.102, 18.054, 0.0], [0.0, 0.0, 56.0]], "symbols": "Sc S S Sc S S Sc S S Sc Sc S S Sc S S Sc S S Sc Sc S S Sc S S Sc S S Sc Sc S S Sc S S Sc S S Sc Sc S S Sc S S Sc S S Sc Sc S S Sc S S Sc S S Sc Sc S S Sc S S Sc S S Sc Sc S S Sc S S Sc S S Sc Sc S S Sc S S Sc S S Sc Sc S S Sc S S Sc S S Sc Sc S S Sc S S Sc S S Sc Sc S S Sc S S Sc S S Sc Zn Te Cd Te Zn Te Cd Te Zn Te Cd Te Zn Te Cd Te Zn Te Cd Te Zn Te Cd Te Zn Te Cd Te Zn Te Cd Te Zn Te Cd Te Zn Te Cd Te Zn Te Cd Te Zn Te Cd Te Zn Te Cd Te Zn Te Cd Te Zn Te Cd Te Zn Te Cd Te Zn Te Cd Te Zn Te Cd Te Zn Te Cd Te Zn Te Cd Te", "substrate_atoms": 120, "positions_from_the_learned_potential_A": [[4.23, 3.01, 6.99], [6.2, 4.43, 6.72], [2.26, 1.59, 6.73], [1.04, 3.01, 8.46], [5.28, 1.5, 8.59], [3.17, 4.52, 8.59], [5.27, 6.02, 8.5], [2.13, 1.57, 10.33], [6.33, 4.45, 10.33], [4.23, 3.01, 10.44], [1.04, 3.01, 12.2], [3.16, 4.45, 12.26], [5.3, 1.57, 12.26], [6.37, 0.0, 14.0], [0.01, 4.47, 14.05], [2.08, 1.55, 14.05], [4.23, 3.01, 14.1], [5.36, 1.48, 15.84], [3.1, 4.54, 15.84], [1.04, 3.01, 15.9], [6.37, 0.0, 17.72], [2.05, 1.53, 17.78], [0.04, 4.49, 17.78], [3.19, 0.0, 19.51], [3.13, 4.56, 19.56], [5.33, 1.46, 19.56], [1.04, 3.01, 19.62], [-0.03, 4.58, 21.35], [2.12, 1.44, 21.35], [-0.0, 0.0, 21.41], [3.04, 18.04, 23.19], [5.25, 1.44, 23.26], [3.23, 4.57, 23.29], [4.26, 2.97, 25.08], [2.06, 1.55, 24.99], [0.05, 4.51, 25.06], [2.19, 6.04, 25.07], [3.42, 4.6, 26.92], [5.07, 1.43, 26.86], [5.53, 5.96, 26.8], [6.32, 9.03, 6.99], [1.92, 10.45, 6.72], [4.35, 7.61, 6.73], [3.13, 9.03, 8.46], [1.0, 7.52, 8.59], [5.26, 10.53, 8.59], [0.99, 12.04, 8.5], [4.22, 7.59, 10.33], [2.05, 10.47, 10.33], [6.32, 9.03, 10.44], [3.13, 9.03, 12.2], [5.25, 10.47, 12.26], [1.02, 7.59, 12.26], [2.09, 6.02, 14.0], [2.1, 10.48, 14.05], [4.17, 7.57, 14.05], [-0.05, 9.03, 14.1], [1.08, 7.5, 15.84], [5.19, 10.55, 15.84], [3.13, 9.03, 15.9], [2.09, 6.02, 17.72], [4.14, 7.54, 17.78], [2.13, 10.51, 17.78], [5.27, 6.02, 19.51], [5.22, 10.58, 19.56], [1.05, 7.48, 19.56], [3.13, 9.03, 19.62], [2.06, 10.6, 21.35], [4.2, 7.46, 21.35], [2.09, 6.02, 21.41], [5.32, 6.02, 23.19], [1.05, 7.45, 23.26], [5.26, 10.58, 23.23], [6.31, 9.08, 25.03], [4.34, 7.43, 25.13], [1.99, 10.58, 25.09], [4.17, 11.99, 25.1], [5.23, 10.51, 26.79], [1.09, 7.57, 26.72], [0.89, 11.97, 26.84], [2.04, 15.05, 6.99], [4.01, 16.47, 6.72], [0.07, 13.63, 6.73], [5.22, 15.05, 8.46], [3.09, 13.54, 8.59], [0.98, 16.55, 8.59], [3.18, 0.0, 8.5], [-0.06, 13.61, 10.33], [4.14, 16.48, 10.33], [2.04, 15.05, 10.44], [5.22, 15.05, 12.2], [0.97, 16.48, 12.26], [3.11, 13.61, 12.26], [4.18, 12.04, 14.0], [4.19, 16.5, 14.05], [6.26, 13.59, 14.05], [2.04, 15.05, 14.1], [3.17, 13.52, 15.84], [0.91, 16.57, 15.84], [5.22, 15.05, 15.9], [4.18, 12.04, 17.72], [6.23, 13.56, 17.78], [4.22, 16.53, 17.78], [0.99, 12.04, 19.51], [0.94, 16.6, 19.56], [3.14, 13.49, 19.56], [5.22, 15.05, 19.62], [4.15, 16.62, 21.35], [6.29, 13.47, 21.35], [4.18, 12.04, 21.41], [0.98, 12.05, 23.21], [3.08, 13.48, 23.29], [0.94, 16.61, 23.27], [2.0, 15.04, 25.07], [-0.07, 13.49, 25.09], [4.03, 16.61, 25.1], [6.17, 18.05, 25.12], [1.0, 16.56, 26.75], [3.04, 13.42, 26.88], [2.99, 0.12, 26.72], [5.41, 5.58, 48.51], [4.32, 3.32, 49.28], [2.73, 3.32, 46.95], [1.0, 5.57, 46.79], [5.83, 5.56, 44.64], [4.4, 3.3, 44.64], [2.65, 3.31, 42.44], [0.94, 5.56, 42.44], [5.83, 5.56, 40.23], [4.4, 3.3, 40.23], [2.65, 3.31, 38.02], [0.94, 5.56, 38.02], [5.83, 5.56, 35.82], [4.4, 3.3, 35.82], [2.64, 3.28, 33.6], [0.99, 5.6, 33.66], [5.72, 5.59, 31.61], [4.41, 3.3, 31.4], [2.75, 3.52, 29.17], [0.64, 5.41, 29.38], [5.39, 10.09, 48.51], [4.29, 7.83, 49.28], [2.7, 7.83, 46.95], [0.98, 10.08, 46.79], [5.8, 10.07, 44.64], [4.38, 7.81, 44.64], [2.62, 7.82, 42.44], [0.91, 10.07, 42.44], [5.8, 10.07, 40.23], [4.38, 7.81, 40.23], [2.62, 7.82, 38.02], [0.91, 10.07, 38.02], [5.8, 10.07, 35.82], [4.38, 7.81, 35.82], [2.72, 7.86, 33.52], [0.88, 10.01, 33.61], [5.86, 10.1, 31.33], [4.34, 7.85, 31.18], [2.11, 7.77, 29.28], [1.27, 10.39, 29.42], [5.36, 14.6, 48.51], [4.27, 12.34, 49.28], [2.68, 12.35, 46.95], [0.95, 14.6, 46.79], [5.78, 14.59, 44.64], [4.35, 12.33, 44.64], [2.6, 12.33, 42.44], [0.89, 14.58, 42.44], [5.78, 14.59, 40.23], [4.35, 12.33, 40.23], [2.6, 12.33, 38.02], [0.89, 14.58, 38.02], [5.78, 14.59, 35.82], [4.35, 12.33, 35.82], [2.51, 12.28, 33.67], [1.01, 14.66, 33.73], [5.8, 14.56, 31.67], [4.41, 12.33, 31.6], [2.9, 12.78, 29.39], [0.55, 14.34, 29.38], [5.44, 1.06, 48.51], [4.24, 16.86, 49.28], [2.65, 16.86, 46.95], [1.03, 1.06, 46.79], [5.85, 1.05, 44.64], [4.32, 16.84, 44.64], [2.57, 16.85, 42.44], [0.96, 1.04, 42.44], [5.85, 1.05, 40.23], [4.32, 16.84, 40.23], [2.57, 16.85, 38.02], [0.96, 1.04, 38.02], [5.85, 1.05, 35.82], [4.32, 16.84, 35.82], [2.68, 16.95, 33.55], [0.94, 1.04, 33.59], [5.96, 1.1, 31.28], [4.41, 16.84, 31.3], [2.07, 16.58, 29.72], [1.3, 1.12, 29.21]], "relaxed_positions_A": [[4.23, 3.01, 6.99], [6.2, 4.43, 6.72], [2.26, 1.59, 6.73], [1.04, 3.01, 8.46], [5.28, 1.5, 8.59], [3.17, 4.52, 8.59], [5.27, 6.02, 8.5], [2.13, 1.57, 10.33], [6.33, 4.45, 10.33], [4.23, 3.01, 10.44], [1.04, 3.01, 12.2], [3.16, 4.45, 12.26], [5.3, 1.57, 12.26], [6.37, 0.0, 14.0], [0.01, 4.47, 14.05], [2.08, 1.55, 14.05], [4.23, 3.01, 14.1], [5.36, 1.48, 15.84], [3.1, 4.54, 15.84], [1.04, 3.01, 15.9], [6.37, 0.0, 17.72], [2.05, 1.53, 17.78], [0.04, 4.49, 17.78], [3.19, 0.0, 19.51], [3.13, 4.56, 19.56], [5.33, 1.46, 19.56], [1.04, 3.01, 19.62], [-0.03, 4.58, 21.35], [2.12, 1.44, 21.35], [0.0, 0.0, 21.41], [3.05, 18.04, 23.18], [5.25, 1.44, 23.26], [3.23, 4.57, 23.28], [4.26, 2.97, 25.07], [2.07, 1.55, 24.98], [0.04, 4.51, 25.05], [2.19, 6.04, 25.08], [3.41, 4.6, 26.93], [5.07, 1.44, 26.85], [5.53, 5.96, 26.79], [6.32, 9.03, 6.99], [1.92, 10.45, 6.72], [4.35, 7.61, 6.73], [3.13, 9.03, 8.46], [1.0, 7.52, 8.59], [5.26, 10.53, 8.59], [0.99, 12.04, 8.5], [4.22, 7.59, 10.33], [2.05, 10.47, 10.33], [6.32, 9.03, 10.44], [3.13, 9.03, 12.2], [5.25, 10.47, 12.26], [1.02, 7.59, 12.26], [2.09, 6.02, 14.0], [2.1, 10.48, 14.05], [4.17, 7.57, 14.05], [-0.05, 9.03, 14.1], [1.08, 7.5, 15.84], [5.19, 10.55, 15.84], [3.13, 9.03, 15.9], [2.09, 6.02, 17.72], [4.14, 7.54, 17.78], [2.13, 10.51, 17.78], [5.27, 6.02, 19.51], [5.22, 10.58, 19.56], [1.05, 7.48, 19.56], [3.13, 9.03, 19.62], [2.06, 10.6, 21.35], [4.2, 7.46, 21.35], [2.09, 6.02, 21.41], [5.32, 6.02, 23.19], [1.05, 7.45, 23.25], [5.26, 10.59, 23.23], [6.31, 9.07, 25.02], [4.34, 7.44, 25.13], [1.99, 10.57, 25.08], [4.17, 12.0, 25.1], [5.23, 10.51, 26.77], [1.09, 7.57, 26.72], [0.9, 11.96, 26.85], [2.04, 15.05, 6.99], [4.01, 16.47, 6.72], [0.07, 13.63, 6.73], [5.22, 15.05, 8.46], [3.09, 13.54, 8.59], [0.98, 16.55, 8.59], [3.18, 0.0, 8.5], [-0.06, 13.61, 10.33], [4.14, 16.48, 10.33], [2.04, 15.05, 10.44], [5.22, 15.05, 12.2], [0.97, 16.48, 12.26], [3.11, 13.61, 12.26], [4.18, 12.04, 14.0], [4.19, 16.5, 14.05], [6.26, 13.59, 14.05], [2.04, 15.05, 14.1], [3.17, 13.52, 15.84], [0.91, 16.57, 15.84], [5.22, 15.05, 15.9], [4.18, 12.04, 17.72], [6.23, 13.56, 17.78], [4.22, 16.53, 17.78], [0.99, 12.04, 19.51], [0.94, 16.6, 19.56], [3.14, 13.49, 19.56], [5.22, 15.05, 19.62], [4.15, 16.62, 21.35], [6.29, 13.47, 21.35], [4.18, 12.04, 21.41], [0.98, 12.05, 23.21], [3.08, 13.48, 23.28], [0.94, 16.61, 23.27], [2.01, 15.04, 25.07], [-0.06, 13.49, 25.1], [4.04, 16.61, 25.1], [6.17, 18.04, 25.12], [1.01, 16.57, 26.74], [3.04, 13.43, 26.88], [2.99, 0.13, 26.72], [5.41, 5.59, 48.53], [4.31, 3.33, 49.3], [2.72, 3.33, 46.97], [0.99, 5.58, 46.82], [5.82, 5.57, 44.67], [4.39, 3.31, 44.67], [2.64, 3.32, 42.46], [0.93, 5.57, 42.46], [5.82, 5.57, 40.25], [4.39, 3.31, 40.25], [2.64, 3.32, 38.05], [0.93, 5.57, 38.05], [5.82, 5.57, 35.84], [4.39, 3.31, 35.84], [2.62, 3.28, 33.62], [0.99, 5.6, 33.68], [5.73, 5.59, 31.63], [4.41, 3.29, 31.43], [2.76, 3.51, 29.2], [0.64, 5.4, 29.39], [5.38, 10.1, 48.53], [4.28, 7.84, 49.3], [2.7, 7.84, 46.97], [0.97, 10.09, 46.82], [5.8, 10.08, 44.67], [4.37, 7.82, 44.67], [2.62, 7.83, 42.46], [0.91, 10.08, 42.46], [5.8, 10.08, 40.25], [4.37, 7.82, 40.25], [2.62, 7.83, 38.05], [0.91, 10.08, 38.05], [5.8, 10.08, 35.84], [4.37, 7.82, 35.84], [2.73, 7.87, 33.53], [0.87, 10.01, 33.63], [5.86, 10.11, 31.34], [4.34, 7.85, 31.19], [2.1, 7.76, 29.29], [1.28, 10.39, 29.44], [5.36, 14.62, 48.53], [4.26, 12.35, 49.3], [2.67, 12.36, 46.97], [0.94, 14.61, 46.82], [5.77, 14.6, 44.67], [4.34, 12.34, 44.67], [2.59, 12.34, 42.46], [0.88, 14.59, 42.46], [5.77, 14.6, 40.25], [4.34, 12.34, 40.25], [2.59, 12.34, 38.05], [0.88, 14.59, 38.05], [5.77, 14.6, 35.84], [4.34, 12.34, 35.84], [2.5, 12.27, 33.69], [1.01, 14.66, 33.76], [5.82, 14.54, 31.7], [4.41, 12.33, 31.63], [2.87, 12.8, 29.43], [0.54, 14.37, 29.37], [5.43, 1.07, 48.53], [4.23, 16.87, 49.3], [2.65, 16.87, 46.97], [1.02, 1.07, 46.82], [5.85, 1.06, 44.67], [4.32, 16.85, 44.67], [2.57, 16.86, 42.46], [0.96, 1.05, 42.46], [5.85, 1.06, 40.25], [4.32, 16.85, 40.25], [2.57, 16.86, 38.05], [0.96, 1.05, 38.05], [5.85, 1.06, 35.84], [4.32, 16.85, 35.84], [2.69, 16.96, 33.56], [0.94, 1.03, 33.61], [5.96, 1.1, 31.3], [4.42, 16.83, 31.33], [2.09, 16.58, 29.76], [1.3, 1.11, 29.22]], "largest_force_eV_per_A": 0.024}, "run_times": ["structure search with the learned potential PET-MAD and D3 (200 atoms): 312 s on 16 vCPUs (AMD EPYC).", "r²SCAN+rVV10 potentials and edges of a bulk crystal in our DFT code, 2 runs (4 to 20 atoms): 5 to 6 s each on 16 vCPUs (AMD EPYC).", "HSE06 band edges of a bulk crystal in our DFT code (20 atoms): 10 s on 60 vCPUs (AMD EPYC).", "HSE06 band edges of a bulk crystal in our DFT code (4 atoms): 8 s on 16 vCPUs (AMD EPYC).", "r²SCAN+rVV10 relaxation of a slab in our DFT code, 5 runs (80 to 200 atoms): 71 to 1,124 s each on 16 vCPUs (AMD EPYC, Intel Xeon).", "r²SCAN+rVV10 single point of a slab in our DFT code, 5 runs (80 to 200 atoms): 80 to 517 s each on 16 vCPUs (AMD EPYC)."]}